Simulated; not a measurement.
{"series": "Local modes of Al on a site of Ga paired with another defect, in wurtzite GaN", "what_changes": "the partner, with the pair's charge", "about": "These values are gathered from the members' own records, and the series may have further members that aren't given here. A pair of members is compared in the methods that have both. The methods disagree on it if two put it in opposite orders, each by more than any stated margin, and it's otherwise too close to tell if one is within that margin. Signs are counted likewise. A percentage is null where the mean size is within the margin. Agreement between methods doesn't show that they're right.", "quantities": [{"quantity": "the harmonic wavenumber of the highest local vibrational mode of the defect's light atoms and their neighbours, in cm⁻¹", "methods_and_checks": ["Plane-wave PAW DFT in VASP, by finite displacements, in cells of 64 to 224 sites. Each method relaxes the defect itself, on one fixed lattice. A mode counts as local only outside the host's phonon bands, so a defect with none may still vibrate faster than one whose mode lies in a gap between them. Another method's value is for the mode that is highest in r²SCAN, though it may not be that method's own highest. It's r²SCAN's value times their ratio, which may be from a smaller cell or fewer k-points. A small v is a vacancy. For modes of heavier atoms, r²SCAN passed a check against 45 measured lines in semiconductors, with none in an oxide. It found no mode for one. Its harmonic values of the rest were 2.0% off on average and 9% at worst, and its changes between defects in one host were 8% off, with the right sign in 269 of the 270 that were over 3%. HSE06 was about 2% off, and PBEsol and RPBE 3 to 4% too low."], "members": [{"member": "Al_Ga–v_Ga(-1)", "note": "In r²SCAN it lies 12% above the host's phonon bands. The light atom with the largest share is Al (18%), which is nearest to N at 1.81 Å and N at 1.90 Å.", "r²SCAN": 829.0, "HSE06": 836.0, "RPBE": 799.0}, {"member": "Al_Ga–v_Ga(-2)", "note": "In r²SCAN it lies 14% above the host's phonon bands. The light atom with the largest share is Al (18%), which is nearest to N at 1.80 Å and N at 1.90 Å.", "r²SCAN": 845.0, "HSE06": 851.0}, {"member": "Al_Ga–v_Ga(-3)", "note": "In r²SCAN it lies 16% above the host's phonon bands. The light atom with the largest share is Al (19%), which is nearest to N at 1.80 Å and N at 1.90 Å.", "r²SCAN": 860.0, "HSE06": 862.0, "PBEsol": 836.0, "RPBE": 843.0}, {"member": "Al_Ga–F_i(+1)", "note": "In r²SCAN it lies 6% above the host's phonon bands. The light atom with the largest share is Al (23%), which is nearest to F at 1.80 Å and N at 1.85 Å.", "r²SCAN": 788.0, "HSE06": 784.0, "PBEsol": 764.0, "RPBE": 781.0}], "agreement": {"margin": 10.0, "all methods": {"on_each_member's_sign": {"agree": 4, "disagree": 0}, "on_each_pair's_order": {"agree": 6, "disagree": 0}}, "HSE06 against r²SCAN": {"on_each_member's_sign": {"agree": 4, "disagree": 0}, "on_each_pair's_order": {"agree": 6, "disagree": 0}, "mean_difference": 2.75, "mean_absolute_difference_as_percent_of_the_mean_size": 0.6, "mean_absolute_difference_in_changes_between_members_as_percent_of_their_mean_size": 15.9}, "RPBE against r²SCAN": {"on_each_member's_sign": {"agree": 3, "disagree": 0}, "on_each_pair's_order": {"agree": 3, "disagree": 0}, "mean_difference": -18.0, "mean_absolute_difference_as_percent_of_the_mean_size": 2.2, "mean_absolute_difference_in_changes_between_members_as_percent_of_their_mean_size": 31.9}, "PBEsol against r²SCAN": {"on_each_member's_sign": {"agree": 2, "disagree": 0}, "on_each_pair's_order": {"agree": 1, "disagree": 0}, "mean_difference": -24.0, "mean_absolute_difference_as_percent_of_the_mean_size": 2.9, "mean_absolute_difference_in_changes_between_members_as_percent_of_their_mean_size": 0.0}}}]}